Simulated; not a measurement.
{"material": "amorphous Ge₃₁Si₁₆Ga₅Te₄₈", "family": "chalcogenide glasses", "design": {"Ge": 31, "As": 0, "Sb": 0, "Si": 16, "Ga": 5, "chalcogens": {"Te": 100}}, "nominal_atomic_percent": {"Ge": 31, "Si": 16, "Ga": 5, "Te": 48.0}, "method": "One small cell of this glass, which a learned potential quenched from the melt. r²SCAN-D3 in the DFT code relaxed the atoms without spin, in a cell whose volume the potential had set, and HSE06 was run on the result. A gap lies between a cell's highest filled and lowest empty levels at Γ. The gap without tail states leaves about four orbitals per hundred atoms out of each band. The formation energy is from the elements' crystals, with no correction. The quench is many orders of magnitude faster than any real melt's, and the glass has no hydrogen or pores, so a deposited film may be denser or lighter. This composition may crystallise or unmix when it is really melted. In tests r²SCAN-D3 lowered the potential's resting cells by 20 to 75 meV/atom, so the potential's structures are approximate.", "check_against_measurements": "None of these values has been checked against measurements.", "atoms_in_the_cell": {"Ga": 4, "Ge": 25, "Si": 13, "Te": 39}, "shows_crystalline_order": false, "formation_energy_ev_per_atom": 0.04, "r2scan_gap_ev": 0.426, "r2scan_gap_without_tail_states_ev": 1.064, "hse06_gap_ev": 0.64, "hse06_gap_without_tail_states_ev": 1.369, "relaxation": {"converged": true, "steps": 11, "energy_change_ev": -1.674, "largest_force_left_ev_per_angstrom": 0.034}, "structure_from_the_learned_potential": {"cubic_cell_side_angstrom": 13.646, "positions_angstrom": {"Ga": [[2.428, 5.425, 11.764], [1.178, 11.06, 1.687], [6.0, 7.372, 4.553], [11.992, 13.373, 6.656]], "Ge": [[8.573, 10.434, 10.27], [11.658, 10.608, 4.191], [4.877, 11.705, 0.864], [3.61, 9.063, 6.573], [2.017, 9.308, 10.913], [6.061, 7.451, 11.387], [9.898, 2.02, 8.237], [6.103, 1.159, 13.08], [0.254, 3.124, 9.382], [10.004, 6.218, 0.79], [8.109, 4.281, 4.058], [8.242, 2.147, 12.05], [11.809, 5.516, 9.886], [4.351, 2.715, 8.237], [4.432, 4.447, 6.174], [11.541, 13.645, 1.288], [12.907, 12.249, 2.799], [2.885, 6.683, 5.875], [11.962, 4.96, 13.346], [4.3, 2.71, 0.273], [6.393, 9.998, 11.555], [0.445, 7.254, 5.458], [10.801, 8.698, 0.555], [5.232, 7.1, 9.041], [4.97, 4.831, 1.914]], "Si": [[12.681, 8.474, 3.814], [11.749, 1.917, 4.503], [9.982, 7.138, 10.594], [9.207, 10.478, 1.197], [0.932, 2.004, 0.154], [13.069, 3.448, 1.193], [6.331, 0.042, 9.143], [2.469, 3.104, 12.373], [0.049, 10.126, 7.7], [9.363, 12.785, 0.581], [12.92, 5.398, 4.51], [12.448, 3.64, 5.9], [11.372, 2.209, 2.219]], "Te": [[0.112, 0.293, 4.689], [7.324, 6.398, 2.476], [9.326, 13.3, 11.775], [0.567, 11.307, 9.831], [1.693, 10.762, 5.901], [8.646, 8.193, 8.733], [11.352, 10.836, 6.899], [3.649, 6.953, 3.342], [5.536, 3.111, 4.029], [4.143, 6.929, 13.126], [1.097, 3.241, 6.825], [5.855, 9.786, 5.407], [13.54, 8.658, 1.428], [12.31, 0.828, 9.0], [10.849, 6.65, 3.736], [13.412, 7.642, 7.967], [5.284, 12.838, 11.321], [11.002, 9.258, 11.624], [3.45, 11.024, 3.004], [10.568, 4.538, 7.354], [13.135, 0.189, 12.831], [9.101, 10.544, 3.704], [2.471, 1.672, 10.286], [7.132, 13.642, 1.636], [8.247, 6.035, 12.116], [11.002, 3.439, 11.444], [6.802, 9.662, 0.602], [6.621, 5.883, 6.698], [9.184, 3.26, 1.597], [0.912, 4.815, 2.668], [4.24, 9.688, 9.106], [2.723, 1.185, 1.757], [4.577, 0.205, 7.347], [8.147, 12.227, 8.238], [13.631, 6.517, 11.975], [9.74, 0.848, 5.619], [3.001, 5.698, 9.194], [2.485, 11.184, 12.984], [6.962, 2.49, 9.524]]}}, "structure_relaxed_by_dft": {"cubic_cell_side_angstrom": 13.646, "positions_angstrom": {"Ga": [[2.453, 5.401, 11.712], [1.397, 11.083, 1.704], [5.8, 7.434, 4.464], [12.092, 13.561, 6.652]], "Ge": [[8.25, 10.092, 10.148], [11.79, 10.738, 4.119], [4.94, 11.387, 0.664], [3.643, 9.109, 6.48], [2.025, 9.227, 10.941], [6.286, 7.332, 11.396], [9.756, 1.767, 8.235], [6.162, 1.142, 13.034], [0.181, 2.997, 9.421], [9.989, 6.398, 0.802], [8.026, 4.074, 4.081], [8.308, 2.097, 12.061], [12.147, 5.587, 9.897], [4.315, 2.574, 8.472], [4.115, 4.244, 6.217], [11.457, 0.128, 1.359], [13.04, 12.406, 2.731], [2.783, 6.736, 5.865], [12.082, 5.279, 13.469], [4.411, 2.709, 0.284], [6.204, 9.901, 11.644], [0.396, 7.293, 5.548], [10.911, 8.854, 0.334], [5.153, 6.932, 9.147], [4.633, 4.706, 2.105]], "Si": [[12.764, 8.567, 3.893], [11.626, 2.078, 4.482], [10.13, 7.113, 10.366], [9.408, 10.573, 1.138], [0.905, 2.086, 0.158], [13.092, 3.604, 1.229], [6.314, 13.578, 9.211], [2.52, 3.062, 12.359], [0.229, 10.249, 7.634], [9.323, 12.837, 0.566], [12.821, 5.497, 4.596], [12.246, 3.765, 5.999], [11.309, 2.386, 2.182]], "Te": [[0.098, 0.524, 4.641], [7.064, 6.134, 2.555], [9.331, 13.183, 11.758], [0.653, 11.259, 9.868], [1.772, 10.875, 5.732], [8.822, 8.151, 8.426], [11.561, 11.022, 6.765], [3.423, 7.268, 3.373], [5.49, 2.933, 4.143], [4.337, 6.684, 13.059], [0.92, 3.258, 6.829], [6.01, 9.78, 5.508], [0.089, 8.711, 1.561], [12.289, 0.723, 9.106], [10.844, 6.839, 3.71], [13.288, 7.836, 7.98], [5.19, 12.93, 11.388], [10.705, 9.483, 11.342], [3.693, 11.273, 2.974], [10.349, 4.346, 7.528], [12.984, 0.312, 12.88], [9.234, 10.523, 3.668], [2.455, 1.556, 10.276], [6.997, 13.46, 1.547], [8.453, 5.798, 11.821], [11.258, 3.676, 11.573], [7.223, 9.44, 0.555], [6.214, 5.866, 6.831], [9.044, 3.282, 1.6], [0.921, 4.566, 3.026], [4.388, 9.524, 9.046], [2.68, 1.312, 1.777], [4.644, 0.045, 7.381], [8.183, 12.061, 8.385], [0.139, 6.787, 12.032], [9.733, 0.765, 5.541], [2.905, 5.637, 9.143], [2.288, 11.255, 12.856], [7.039, 2.387, 9.541]]}}, "run_times": ["a learned potential's quench at 0.5 K/ps in LAMMPS, 4 melts to a run, 4 runs (400 atoms): 6,084 to 6,346 s each on 4 vCPUs (AMD EPYC).", "a learned potential's quench of 6 small cells in LAMMPS (81 atoms): 265 s on 4 vCPUs (AMD EPYC).", "r²SCAN-D3 relaxation, 6 runs (80 to 81 atoms): 143 to 323 s each on 16 vCPUs (AMD EPYC).", "r²SCAN-D3 single point, 6 runs (80 to 81 atoms): 9 to 26 s each on 16 vCPUs (AMD EPYC, Intel Xeon).", "HSE06 single point, 6 runs (80 to 81 atoms): 45 to 51 s each on 16 vCPUs (AMD EPYC, Intel Xeon)."]}